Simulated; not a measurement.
{"material": "P2₁/m Ta₂Se₃(10-1) on F-43m CdSe(110)", "family": "metals on semiconductors and insulators", "design": {"substrate": "CdSe F-43m", "film": "Ta2Se3", "fit": 1}, "method": "One abrupt interface between two stoichiometric slabs in vacuum, at 0 K, with the film strained to the substrate. Indices are on the axes of each space group's standard setting. Each crystal was relaxed beforehand in r²SCAN+rVV10 in VASP. The learned potential PET-MAD ranked its faces and endings, and with D3 chose the arrangement, and but for magnetic metals and some other magnets set the film's thinning and inner displacements and each slab's far face, which DFT holds as they are. r²SCAN+rVV10 in our DFT code (PAW, 480 eV, dipole correction) relaxed up to 6 Å on each side of the interface, and the same atoms of each slab alone, for up to three pairs of endings. The values are those of the pair with the highest work of separation less the cost of its two cuts, which is the potential's less what the bare slabs gain in DFT. Band edges are those of the unstrained bulk crystals in HSE06, plus any spin–orbit shift from r²SCAN in VASP, lined up by the atoms' potentials in each slab's middle, and followed to the interface along any field there.", "check_against_measurements": {"summary": "The barriers were compared with published measurements on 249 pairs, whatever face was measured and with a pair's two barriers related by its measured gap, and were 0.45 eV off for electrons and 0.53 for holes (root mean square), with the largest misses on wide gaps. Their differences between two substrates under one metal beat predicting none, though for electrons only narrowly without the gaps of over 5 eV, but those between two metals on one substrate didn't: they were 0.44 eV off against 0.38, though 70% of those measured at 0.2 eV or more had the right sign. The works were compared with those of 62 pairs, mostly from liquid drops on ceramics or glass and then raised by 28% (the median by which the solid metals' calculated surface energies exceed their liquids' measured surface tensions), and were 0.76 J/m² too high on average, most of all on nitrides, SiC and diamond, and their differences were worse than predicting none (1.04 against 0.54 J/m²). The dipole is unchecked. Where two metals' barriers were calculated to differ by 0.65 eV or more, the measured difference was typically a third of that, so a ranking of metals is the calculation's, and may not hold in real contacts. The 25 electron barriers that were calculated at 0.6 eV or less, with 1.5 eV or more for holes, were 0.5 eV too low on average. About a fifth of the library was added after this comparison: most of its magnets, ordered alloys and semimetals, every crystal of over 24 atoms, and those with Pr, Nd or a noble gas. Eleven electron barriers with those metals, seven of them Cr's, were then 0.77 eV off, or 0.43 without Cr on BN, which was 2.2 eV too low. Three more were stopped unfinished.", "properties": {"electron barrier": {"bar": "missed, with an error in a change of substrate of 0.63 eV, against a bar of 0.40 and 1.31 for predicting no change", "least_change_taken_as_resolved": "0.65 eV"}, "hole barrier": {"bar": "missed, with an error in a change of substrate of 0.80 eV, against a bar of 0.40 and 1.71 for predicting no change", "least_change_taken_as_resolved": "0.8 eV"}}, "failed": {"a barrier's change between two metals on one substrate": "an error of 0.44 eV, against a bar of 0.40 and 0.38 for predicting no change", "work of separation": "an error in a change of 1.04 J/m², against a bar of 0.45 and 0.54 for predicting no change"}}, "known_limit": "Against measurements of liquid metals on crystals with a gap, this method's works of separation did worse than predicting no change. They are those of ideal, clean faces, and can be many times the measured ones, above all on diamond, SiC and nitrides. Our DFT code often warns that a k-mesh, which is shifted off Γ, lacks the crystal's symmetry. For 107 bulk crystals with that warning, the HSE06 gaps were within 0.1 eV of VASP's. Its effect on the slabs is untested.", "warnings": ["Nothing tests how far the two crystals would react in time, or whether this interface could be grown. Other faces, endings or oxygen contents can give very different values."], "caution": "Some of these results are doubtful; see the notes after them.", "substrate": {"formula": "CdSe", "space_group": "F-43m", "lattice_lengths_A": [6.111, 6.111, 6.111], "face": "(110)", "cells_in_the_ending": 1, "outer_planes_before_relaxing": "CdSe, CdSe at 2.2 Å", "on_the_relaxed_bare_face": "each element's outermost atom lies at a depth of 0.0 Å for Se and 0.7 Å for Cd", "hse06_gap_eV": 1.39, "r2scan_rvv10_gap_without_spin_orbit_coupling_eV": 1.01, "spin_orbit_coupling_included": true, "bare_ionisation_energy_eV": 6.18, "bare_electron_affinity_eV": 4.79}, "film": {"formula": "Ta2Se3", "space_group": "P2_1/m", "lattice_lengths_A": [6.552, 3.415, 9.216], "face": "(10-1)", "cells_in_the_ending": 1, "outer_planes_before_relaxing": "Se₂, Se at 0.5 Å, Ta at 0.8 Å, Ta₂ at 1.8 Å", "on_the_relaxed_bare_face": "each element's outermost atom lies at a depth of 0.0 Å for Se and 1.0 Å for Ta", "note": "The lattice lengths are the unstrained crystal's, and the bare levels the strained film's.", "bare_work_function_eV": 4.66}, "fit": "3 cells of Ta₂Se₃(10-1) on 4 of CdSe(110), with [111] along [1-1-1], in 105.6 Å² and 148 atoms; the film is strained by +3.3% and +0.7% in the plane and −1.3% along its normal", "values": {"electron_barrier_eV": 0.0, "hole_barrier_eV": 1.39, "work_of_separation_J_per_m2": 0.28, "shortest_distance_across_A": 3.12, "interface_dipole_eV": -0.14}, "standard_errors": {"electron_barrier_eV": 0.2, "hole_barrier_eV": 0.2, "interface_dipole_eV": 0.2}, "definitions": {"electron_barrier_eV": "The substrate's conduction edge less the Fermi level.", "hole_barrier_eV": "The Fermi level less the substrate's valence edge.", "work_of_separation_J_per_m2": "The energy to part the interface into two relaxed slabs, with the film still strained.", "shortest_distance_across_A": "The shortest distance between an atom of the substrate and one of the film.", "interface_dipole_eV": "How far joining raises the film's levels against the substrate's, from where a common vacuum level puts them.", "standard_errors": "Rough allowances for tied endings, a field in a slab, charge in r²SCAN's bands or a semimetal's gap on the k-mesh. They aren't statistical, and leave out the method's own error."}, "search": ["the learned potential PET-MAD, with D3's dispersion, relaxed 32 placings, and has a work of separation of 0.32 J/m² for this one", "CdSe ends, before relaxing and in one cell of its face, in CdSe, CdSe at 2.2 Å", "Ta₂Se₃ ends, before relaxing and in one cell of its face, in Se₂, Se at 0.5 Å, Ta at 0.8 Å, Ta₂ at 1.8 Å"], "other_endings": [], "bonding": "shortest distance across 3.12 Å (Se–Cd, the film's atom first); contacts within 1.17 times their covalent radii and 0.7 Å of both atoms' shortest: Ta–Se 0.9 per nm² at 3.18 Å", "structure": {"cell_A": [[8.642, 6.111, 0.0], [-8.642, 6.111, 0.0], [0.0, 0.0, 48.0]], "symbols": "Cd Se Cd Se Cd Se Cd Se Cd Se Cd Se Cd Se Cd Se Cd Se Cd Se Cd Se Cd Se Cd Se Cd Se Cd Se Cd Se Cd Se Cd Se Cd Se Cd Se Cd Se Cd Se Cd Se Cd Se Cd Se Cd Se Cd Se Cd Se Cd Se Cd Se Cd Se Cd Se Cd Se Cd Se Cd Se Cd Se Cd Se Cd Se Cd Se Cd Se Cd Se Cd Se Cd Se Cd Se Se Se Se Ta Ta Ta Ta Se Se Se Se Se Se Ta Ta Ta Ta Se Se Se Se Se Se Ta Ta Ta Ta Se Se Se Se Se Se Ta Ta Ta Ta Se Se Se Se Se Se Ta Ta Ta Ta Se Se Se Se Se Se Ta Ta Ta Ta Se Se Se", "substrate_atoms": 88, "positions_from_the_learned_potential_A": [[-4.32, 6.59, 7.78], [-2.15, 7.8, 7.05], [-2.16, 9.18, 9.27], [4.32, 4.6, 9.44], [-4.32, 6.15, 11.6], [-2.16, 7.68, 11.51], [-2.16, 9.17, 13.7], [4.32, 4.58, 13.7], [-4.32, 6.11, 15.87], [-2.16, 7.64, 15.87], [-2.16, 9.17, 18.03], [4.32, 4.58, 18.03], [-4.32, 6.11, 20.19], [-2.16, 7.64, 20.19], [-2.16, 9.17, 22.35], [4.32, 4.58, 22.35], [-4.27, 6.14, 24.48], [-2.17, 7.75, 24.64], [-2.15, 9.2, 26.95], [4.32, 4.55, 26.62], [-4.34, 6.49, 28.41], [-2.14, 7.68, 29.2], [0.0, 0.48, 7.78], [2.17, 1.69, 7.05], [2.17, 3.07, 9.27], [0.0, 4.6, 9.44], [0.01, 0.04, 11.6], [2.16, 1.57, 11.51], [2.16, 3.06, 13.7], [-0.0, 4.58, 13.7], [0.0, 0.0, 15.87], [-6.48, 7.64, 15.87], [2.16, 3.06, 18.03], [-0.0, 4.58, 18.03], [-0.0, 0.0, 20.19], [2.16, 1.53, 20.19], [2.16, 3.06, 22.35], [0.0, 4.58, 22.35], [-0.02, 12.17, 24.52], [-6.49, 7.59, 24.46], [2.11, 3.07, 26.54], [-0.03, 4.62, 26.53], [0.07, 0.33, 28.59], [2.19, 1.79, 28.78], [0.0, 6.59, 7.78], [2.17, 7.8, 7.05], [2.17, 9.18, 9.27], [0.0, 10.71, 9.44], [0.01, 6.15, 11.6], [2.16, 7.68, 11.51], [2.16, 9.17, 13.7], [0.0, 10.69, 13.7], [0.0, 6.11, 15.87], [2.16, 7.64, 15.87], [2.16, 9.17, 18.03], [0.0, 10.69, 18.03], [-0.0, 6.11, 20.19], [2.16, 7.64, 20.19], [2.16, 9.17, 22.35], [0.0, 10.69, 22.35], [-0.03, 6.22, 24.4], [2.19, 7.67, 24.53], [2.15, 9.17, 26.73], [-0.0, 10.7, 26.74], [0.0, 6.43, 28.35], [2.13, 7.74, 28.92], [4.33, 6.59, 7.78], [-2.15, 1.69, 7.05], [-2.16, 3.07, 9.27], [-4.32, 4.6, 9.44], [4.33, 6.15, 11.6], [-2.16, 1.57, 11.51], [-2.16, 3.06, 13.7], [-4.32, 4.58, 13.7], [4.32, 6.11, 15.87], [6.48, 7.64, 15.87], [-2.16, 3.06, 18.03], [-4.32, 4.58, 18.03], [4.32, 6.11, 20.19], [-2.16, 1.53, 20.19], [-2.16, 3.06, 22.35], [-4.32, 4.58, 22.35], [4.33, 6.11, 24.47], [6.49, 7.63, 24.48], [-2.15, 3.06, 26.62], [-4.32, 4.59, 26.64], [4.31, 6.55, 28.25], [-2.14, 1.68, 28.8], [-1.8, 2.29, 40.83], [-1.35, 5.98, 40.95], [1.84, 7.44, 40.56], [1.44, 9.94, 40.03], [-2.46, 4.42, 39.28], [0.43, 5.44, 39.17], [2.3, 8.08, 38.03], [1.95, 10.64, 37.7], [-0.68, 3.87, 37.53], [-0.3, 7.46, 37.43], [2.31, 8.15, 35.16], [-2.97, 3.58, 34.87], [0.15, 4.99, 34.81], [-0.26, 7.53, 34.45], [1.75, 10.06, 33.32], [-1.02, 3.02, 33.22], [0.61, 5.7, 32.46], [0.29, 8.2, 31.98], [3.48, 9.72, 31.44], [-1.87, 5.12, 31.65], [-4.68, 4.32, 40.83], [-4.23, 8.02, 40.95], [-1.04, 9.48, 40.56], [7.21, 5.86, 40.03], [-5.34, 6.45, 39.28], [-2.45, 7.47, 39.17], [-0.58, 10.12, 38.03], [7.71, 6.57, 37.7], [-3.56, 5.91, 37.53], [-3.18, 9.5, 37.43], [-0.51, 10.17, 35.08], [-5.93, 5.68, 34.91], [-2.76, 7.02, 34.72], [-3.1, 9.57, 34.45], [7.55, 6.03, 33.37], [-4.15, 5.11, 33.22], [-2.22, 7.73, 32.34], [-2.6, 10.26, 31.95], [0.6, 11.66, 31.52], [-4.78, 7.21, 31.68], [-7.56, 6.36, 40.83], [1.53, 3.95, 40.95], [4.72, 5.4, 40.56], [4.32, 7.9, 40.03], [0.42, 2.38, 39.28], [3.31, 3.4, 39.17], [5.18, 6.04, 38.03], [4.83, 8.61, 37.7], [2.2, 1.83, 37.53], [2.58, 5.43, 37.43], [5.24, 6.11, 35.1], [-0.1, 1.54, 35.03], [3.01, 2.95, 34.79], [2.68, 5.5, 34.49], [4.21, 8.25, 33.39], [-7.06, 7.23, 33.18], [3.56, 3.68, 32.46], [3.1, 6.17, 31.97], [6.23, 7.58, 31.86], [1.03, 3.18, 31.64]], "relaxed_positions_A": [[-4.32, 6.59, 7.78], [-2.15, 7.8, 7.05], [-2.16, 9.18, 9.27], [4.32, 4.6, 9.44], [-4.32, 6.15, 11.6], [-2.16, 7.68, 11.51], [-2.16, 9.17, 13.7], [4.32, 4.58, 13.7], [-4.32, 6.11, 15.87], [-2.16, 7.64, 15.87], [-2.16, 9.17, 18.03], [4.32, 4.58, 18.03], [-4.32, 6.11, 20.19], [-2.16, 7.64, 20.19], [-2.16, 9.17, 22.35], [4.32, 4.58, 22.35], [-4.28, 6.12, 24.5], [-2.18, 7.74, 24.62], [-2.16, 9.17, 26.92], [4.32, 4.56, 26.62], [-4.34, 6.46, 28.49], [-2.15, 7.71, 29.18], [0.0, 0.48, 7.78], [2.17, 1.69, 7.05], [2.17, 3.07, 9.27], [0.0, 4.6, 9.44], [0.01, 0.04, 11.6], [2.16, 1.57, 11.51], [2.16, 3.06, 13.7], [0.0, 4.58, 13.7], [0.0, 0.0, 15.87], [-6.48, 7.64, 15.87], [2.16, 3.06, 18.03], [0.0, 4.58, 18.03], [0.0, 0.0, 20.19], [2.16, 1.53, 20.19], [2.16, 3.06, 22.35], [0.0, 4.58, 22.35], [-0.02, 12.17, 24.53], [-6.49, 7.59, 24.44], [2.12, 3.08, 26.52], [-0.03, 4.62, 26.53], [0.05, 0.32, 28.59], [2.18, 1.77, 28.74], [0.0, 6.59, 7.78], [2.17, 7.8, 7.05], [2.17, 9.18, 9.27], [0.0, 10.71, 9.44], [0.01, 6.15, 11.6], [2.16, 7.68, 11.51], [2.16, 9.17, 13.7], [0.0, 10.69, 13.7], [0.0, 6.11, 15.87], [2.16, 7.64, 15.87], [2.16, 9.17, 18.03], [0.0, 10.69, 18.03], [0.0, 6.11, 20.19], [2.16, 7.64, 20.19], [2.16, 9.17, 22.35], [0.0, 10.69, 22.35], [-0.03, 6.22, 24.42], [2.18, 7.67, 24.52], [2.15, 9.15, 26.74], [-0.0, 10.69, 26.73], [-0.03, 6.41, 28.39], [2.12, 7.72, 28.93], [4.33, 6.59, 7.78], [-2.15, 1.69, 7.05], [-2.16, 3.07, 9.27], [-4.32, 4.6, 9.44], [4.33, 6.15, 11.6], [-2.16, 1.57, 11.51], [-2.16, 3.06, 13.7], [-4.32, 4.58, 13.7], [4.32, 6.11, 15.87], [6.48, 7.64, 15.87], [-2.16, 3.06, 18.03], [-4.32, 4.58, 18.03], [4.32, 6.11, 20.19], [-2.16, 1.53, 20.19], [-2.16, 3.06, 22.35], [-4.32, 4.58, 22.35], [4.32, 6.12, 24.48], [6.49, 7.62, 24.46], [-2.15, 3.06, 26.6], [-4.32, 4.59, 26.67], [4.31, 6.54, 28.29], [-2.15, 1.68, 28.79], [-1.82, 2.25, 40.89], [-1.37, 5.95, 41.02], [1.82, 7.4, 40.63], [1.43, 9.9, 40.1], [-2.47, 4.38, 39.34], [0.41, 5.4, 39.24], [2.28, 8.04, 38.09], [1.93, 10.61, 37.76], [-0.7, 3.83, 37.6], [-0.32, 7.43, 37.49], [2.29, 8.12, 35.21], [-2.97, 3.58, 34.89], [0.15, 4.98, 34.85], [-0.25, 7.51, 34.44], [1.78, 10.0, 33.36], [-0.95, 3.0, 33.25], [0.63, 5.7, 32.47], [0.29, 8.2, 31.98], [3.5, 9.78, 31.47], [-1.84, 5.12, 31.66], [-4.7, 4.29, 40.89], [-4.25, 7.98, 41.02], [-1.06, 9.44, 40.63], [7.19, 5.83, 40.1], [-5.36, 6.42, 39.34], [-2.47, 7.44, 39.24], [-0.6, 10.08, 38.09], [7.7, 6.53, 37.76], [-3.58, 5.87, 37.6], [-3.2, 9.46, 37.49], [-0.53, 10.15, 35.11], [-5.95, 5.68, 34.94], [-2.76, 7.05, 34.77], [-3.11, 9.58, 34.44], [7.57, 6.01, 33.34], [-4.15, 5.16, 33.26], [-2.21, 7.72, 32.36], [-2.59, 10.25, 31.95], [0.64, 11.67, 31.53], [-4.76, 7.24, 31.67], [-7.58, 6.32, 40.89], [1.51, 3.91, 41.02], [4.7, 5.37, 40.63], [4.31, 7.86, 40.1], [0.41, 2.34, 39.34], [3.29, 3.36, 39.24], [5.16, 6.01, 38.09], [4.81, 8.57, 37.76], [2.18, 1.8, 37.6], [2.56, 5.39, 37.49], [5.21, 6.07, 35.15], [-0.09, 1.49, 35.06], [3.02, 2.97, 34.82], [2.66, 5.5, 34.48], [4.17, 8.27, 33.42], [-7.07, 7.26, 33.18], [3.56, 3.69, 32.46], [3.12, 6.2, 31.98], [6.23, 7.6, 31.9], [1.02, 3.2, 31.6]], "largest_force_eV_per_A": 0.061}, "notes_on_the_results": {"warnings": ["The Fermi level has reached r²SCAN's own conduction band, whose carriers hold it back, so the barriers are less sure. The edges are read just behind the relaxed atoms."]}, "run_times": ["structure search with the learned potential PET-MAD and D3 (148 atoms): 212 s on 16 vCPUs (AMD EPYC).", "r²SCAN+rVV10 potentials and edges of a bulk crystal in our DFT code (2 atoms): 6 s on 16 vCPUs (Intel Xeon).", "HSE06 band edges of a bulk crystal in our DFT code (2 atoms): 11 s on 16 vCPUs (Intel Xeon).", "r²SCAN+rVV10 relaxation of a slab in our DFT code, 3 runs (60 to 148 atoms): 173 to 639 s each on 16 vCPUs (Intel Xeon).", "r²SCAN+rVV10 single point of a slab in our DFT code (148 atoms): 325 s on 60 vCPUs (Intel Xeon).", "r²SCAN+rVV10 single point of a slab in our DFT code, 2 runs (60 to 88 atoms): 92 to 186 s each on 16 vCPUs (AMD EPYC, Intel Xeon)."]}